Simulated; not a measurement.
{"series": "Wet etching by HF₂⁻, with 3 further water molecules: M(OH)F(H₂O)–OM(OH)₂(H₂O)", "what_changes": "the element M", "about": "These values are gathered from the members' own records, and the series may have further members that aren't given here. A pair of members is compared in the methods that have both. The methods disagree on it if two put it in opposite orders, each by more than any stated margin, and it's otherwise too close to tell if one is within that margin. Signs are counted likewise. A percentage is null where the mean size is within the margin. Agreement between methods doesn't show that they're right.", "quantities": [{"quantity": "the free-energy barrier at 25 °C, in kJ/mol, as the largest rise from the separate reactants, their complex or an intermediate", "methods_and_checks": ["Each cluster is a free molecule, whose name gives the bond that breaks after a dash, or as atoms 1 and 2 of its SMILES, and one step's rate isn't a film's etch rate. The functionals' values are def2-TZVPD single points by PySCF 2.15.1, in SMD water unless another continuum is named, on B3LYP-D4's structures, which a learned potential proposed, and with B3LYP-D4's vibrations. Any CCSD(T) is Psi4 1.11's DLPNO, with MP2's correction to the basis limit and ωB97M-V's solvation. The separate reactants are the cluster alone, and the etchant with its waters, each at 1 mol/L but for water, which is pure. Every method's barrier is along the path whose top is the lowest found by ωB97M-V, though it may start from a minimum beside that path, and every method's highest free energy is on that same path, which needn't be the lowest by the other methods. These calculations missed their check against measurements. ωB97M-V's barriers are 13 kJ/mol (17%) off on average for molecules in water, and order 49 of 53 clearly different pairs rightly, but its differences are about as far off as the measured ones are large. Against films' etch rates it's 27 kJ/mol (30%) off for Si, Ge and their compounds, and 44 (54%) too low for metals' oxides. It orders only 24 of 35 clear pairs of films rightly, and wrongly makes nitride faster than silica in dilute HF, and Ge slower than Si in H₂O₂.", "A metal starts with at most four neighbours here, fewer than it has in many solids, and so may react far more easily than its film. Its levels include its uptake of water, which is taken to be fast, so they aren't like for like with a nonmetal's. It can take up only the case's own few waters, which it shares with any second metal, so it may still have too few."], "members": [{"member": "Al(OH)F(H₂O)–OAl(OH)₂(H₂O)", "note": "Binding first. The cluster's form has OH(Al) and OH(Al)(Al) in place of the named form's O(Al)(Al) and OH₂(Al), since none was found that is clearly lower by ωB97M-V.", "ωB97M-V": 40.6, "PBE0-D3(BJ)": 35.2, "r²SCAN-D4": 35.8, "LC-ωPBE-D3(BJ)": 40.9, "ωB97M-V in C-PCM": 37.6}, {"member": "Ga(OH)F(H₂O)–OGa(OH)₂(H₂O)", "note": "Binding first. The cluster's form has OH(Ga) and OH(Ga)(Ga) in place of the named form's O(Ga)(Ga) and OH₂(Ga), since none was found that is clearly lower by ωB97M-V.", "ωB97M-V": 37.8, "PBE0-D3(BJ)": 31.4, "r²SCAN-D4": 32.1, "LC-ωPBE-D3(BJ)": 35.9, "ωB97M-V in C-PCM": 36.1}, {"member": "In(OH)F(H₂O)–OIn(OH)₂(H₂O)", "note": "Binding first. The cluster's form has OH(In) and OH(In)(In) in place of the named form's O(In)(In) and OH₂(In), since none was found that is clearly lower by ωB97M-V.", "ωB97M-V": 42.2, "PBE0-D3(BJ)": 44.9, "r²SCAN-D4": 42.1, "LC-ωPBE-D3(BJ)": 42.7, "ωB97M-V in C-PCM": 48.7}, {"member": "Sc(OH)F(H₂O)–OSc(OH)₂(H₂O)", "note": "Binding first. The cluster's form has OH(Sc) and OH(Sc)(Sc) in place of the named form's O(Sc)(Sc) and OH₂(Sc), since none was found that is clearly lower by ωB97M-V.", "ωB97M-V": 52.8, "PBE0-D3(BJ)": 45.3, "LC-ωPBE-D3(BJ)": 49.7, "ωB97M-V in C-PCM": 61.9}, {"member": "Y(OH)F(H₂O)–OY(OH)₂(H₂O)", "note": "Binding first. The cluster's form has OH(Y) and OH(Y)(Y) in place of the named form's O(Y)(Y) and OH₂(Y), since none was found that is clearly lower by ωB97M-V.", "ωB97M-V": 48.6, "PBE0-D3(BJ)": 49.2, "r²SCAN-D4": 47.0, "LC-ωPBE-D3(BJ)": 47.4, "ωB97M-V in C-PCM": 46.6}]}, {"quantity": "the path's highest free energy above the separate reactants at 25 °C, in kJ/mol", "methods_and_checks": ["Each cluster is a free molecule, whose name gives the bond that breaks after a dash, or as atoms 1 and 2 of its SMILES, and one step's rate isn't a film's etch rate. The functionals' values are def2-TZVPD single points by PySCF 2.15.1, in SMD water unless another continuum is named, on B3LYP-D4's structures, which a learned potential proposed, and with B3LYP-D4's vibrations. Any CCSD(T) is Psi4 1.11's DLPNO, with MP2's correction to the basis limit and ωB97M-V's solvation. The separate reactants are the cluster alone, and the etchant with its waters, each at 1 mol/L but for water, which is pure. Every method's barrier is along the path whose top is the lowest found by ωB97M-V, though it may start from a minimum beside that path, and every method's highest free energy is on that same path, which needn't be the lowest by the other methods. These calculations missed their check against measurements. ωB97M-V's barriers are 13 kJ/mol (17%) off on average for molecules in water, and order 49 of 53 clearly different pairs rightly, but its differences are about as far off as the measured ones are large. Against films' etch rates it's 27 kJ/mol (30%) off for Si, Ge and their compounds, and 44 (54%) too low for metals' oxides. It orders only 24 of 35 clear pairs of films rightly, and wrongly makes nitride faster than silica in dilute HF, and Ge slower than Si in H₂O₂.", "A metal starts with at most four neighbours here, fewer than it has in many solids, and so may react far more easily than its film. Its levels include its uptake of water, which is taken to be fast, so they aren't like for like with a nonmetal's. It can take up only the case's own few waters, which it shares with any second metal, so it may still have too few."], "members": [{"member": "Al(OH)F(H₂O)–OAl(OH)₂(H₂O)", "ωB97M-V": 4.8, "PBE0-D3(BJ)": 15.0, "r²SCAN-D4": -8.5, "LC-ωPBE-D3(BJ)": 12.4, "ωB97M-V in C-PCM": -9.5}, {"member": "Ga(OH)F(H₂O)–OGa(OH)₂(H₂O)", "ωB97M-V": 13.5, "PBE0-D3(BJ)": 24.2, "r²SCAN-D4": -5.1, "LC-ωPBE-D3(BJ)": 27.1, "ωB97M-V in C-PCM": -3.6}, {"member": "In(OH)F(H₂O)–OIn(OH)₂(H₂O)", "ωB97M-V": -35.6, "PBE0-D3(BJ)": -18.9, "r²SCAN-D4": -52.4, "LC-ωPBE-D3(BJ)": -24.4, "ωB97M-V in C-PCM": -72.0}, {"member": "Sc(OH)F(H₂O)–OSc(OH)₂(H₂O)", "ωB97M-V": -57.5, "PBE0-D3(BJ)": -38.9, "r²SCAN-D4": -61.6, "LC-ωPBE-D3(BJ)": -46.3, "ωB97M-V in C-PCM": -89.6}, {"member": "Y(OH)F(H₂O)–OY(OH)₂(H₂O)", "ωB97M-V": -64.4, "PBE0-D3(BJ)": -45.4, "r²SCAN-D4": -69.5, "LC-ωPBE-D3(BJ)": -52.4, "ωB97M-V in C-PCM": -113.3}], "agreement": {"margin": 4.0, "all methods": {"on_each_member's_sign": {"agree": 3, "disagree": 2}, "on_each_pair's_order": {"agree": 9, "disagree": 0, "too_close_to_tell": 1}}, "PBE0-D3(BJ) against ωB97M-V": {"on_each_member's_sign": {"agree": 5, "disagree": 0}, "on_each_pair's_order": {"agree": 10, "disagree": 0}, "mean_difference": 15.0, "mean_absolute_difference_as_percent_of_the_mean_size": 42.8, "mean_absolute_difference_in_changes_between_members_as_percent_of_their_mean_size": 11.7}, "r²SCAN-D4 against ωB97M-V": {"on_each_member's_sign": {"agree": 3, "disagree": 2}, "on_each_pair's_order": {"agree": 9, "disagree": 0, "too_close_to_tell": 1}, "mean_difference": -11.6, "mean_absolute_difference_as_percent_of_the_mean_size": 32.9, "mean_absolute_difference_in_changes_between_members_as_percent_of_their_mean_size": 18.7}, "LC-ωPBE-D3(BJ) against ωB97M-V": {"on_each_member's_sign": {"agree": 5, "disagree": 0}, "on_each_pair's_order": {"agree": 10, "disagree": 0}, "mean_difference": 11.1, "mean_absolute_difference_as_percent_of_the_mean_size": 31.6, "mean_absolute_difference_in_changes_between_members_as_percent_of_their_mean_size": 5.9}, "ωB97M-V in C-PCM against ωB97M-V": {"on_each_member's_sign": {"agree": 3, "disagree": 1, "too_close_to_tell": 1}, "on_each_pair's_order": {"agree": 10, "disagree": 0}, "mean_difference": -29.8, "mean_absolute_difference_as_percent_of_the_mean_size": 84.6, "mean_absolute_difference_in_changes_between_members_as_percent_of_their_mean_size": 40.6}}}]}